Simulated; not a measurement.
{"series": "Wet etching by OH⁻, with 4 further water molecules: SiF₃ bound to SiH₃ through a bridge", "what_changes": "the bridge", "about": "These values are gathered from the members' own records, and the series may have further members that aren't given here. A pair of members is compared in the methods that have both. The methods disagree on it if two put it in opposite orders, each by more than any stated margin, and it's otherwise too close to tell if one is within that margin. Signs are counted likewise. A percentage is null where the mean size is within the margin. Agreement between methods doesn't show that they're right.", "quantities": [{"quantity": "the free-energy barrier at 25 °C, in kJ/mol, as the largest rise from the separate reactants, their complex or an intermediate", "methods_and_checks": ["Each cluster is a free molecule, whose name gives the bond that breaks after a dash, or as atoms 1 and 2 of its SMILES, and one step's rate isn't a film's etch rate. The functionals' values are def2-TZVPD single points by PySCF 2.15.1, in SMD water unless another continuum is named, on B3LYP-D4's structures, which a learned potential proposed, and with B3LYP-D4's vibrations. Any CCSD(T) is Psi4 1.11's DLPNO, with MP2's correction to the basis limit and ωB97M-V's solvation. The separate reactants are the cluster alone, and the etchant with its waters, each at 1 mol/L but for water, which is pure. Every method's barrier is along the path whose top is the lowest found by ωB97M-V, though it may start from a minimum beside that path, and every method's highest free energy is on that same path, which needn't be the lowest by the other methods. These calculations missed their check against measurements. ωB97M-V's barriers are 13 kJ/mol (17%) off on average for molecules in water, and order 49 of 53 clearly different pairs rightly, but its differences are about as far off as the measured ones are large. Against films' etch rates it's 27 kJ/mol (30%) off for Si, Ge and their compounds, and 44 (54%) too low for metals' oxides. It orders only 24 of 35 clear pairs of films rightly, and wrongly makes nitride faster than silica in dilute HF, and Ge slower than Si in H₂O₂.", "Water's own path also runs in such a bath, so a barrier above water's doesn't mean that this etchant slows the step."], "members": [{"member": "SiF₃–OSiH₃", "note": "Associative.", "ωB97M-V": 65.8, "PBE0-D3(BJ)": 64.0, "r²SCAN-D4": 55.8, "LC-ωPBE-D3(BJ)": 62.3, "CCSD(T)": 77.1, "ωB97M-V in C-PCM": 66.4}, {"member": "SiF₃–NHSiH₃", "note": "Associative. Its record lists a doubt.", "ωB97M-V": 59.9, "PBE0-D3(BJ)": 50.1, "r²SCAN-D4": 45.5, "LC-ωPBE-D3(BJ)": 54.5, "CCSD(T)": 59.3, "ωB97M-V in C-PCM": 58.3}, {"member": "SiF₃–N(SiH₃)₂", "note": "Associative. Its record lists a doubt.", "ωB97M-V": 81.9, "PBE0-D3(BJ)": 73.5, "r²SCAN-D4": 68.1, "LC-ωPBE-D3(BJ)": 76.7, "ωB97M-V in C-PCM": 82.7}], "agreement": {"margin": 4.0, "all methods": {"on_each_member's_sign": {"agree": 3, "disagree": 0}, "on_each_pair's_order": {"agree": 3, "disagree": 0}}, "PBE0-D3(BJ) against ωB97M-V": {"on_each_member's_sign": {"agree": 3, "disagree": 0}, "on_each_pair's_order": {"agree": 3, "disagree": 0}, "mean_difference": -6.67, "mean_absolute_difference_as_percent_of_the_mean_size": 9.6, "mean_absolute_difference_in_changes_between_members_as_percent_of_their_mean_size": 36.4}, "r²SCAN-D4 against ωB97M-V": {"on_each_member's_sign": {"agree": 3, "disagree": 0}, "on_each_pair's_order": {"agree": 3, "disagree": 0}, "mean_difference": -12.7, "mean_absolute_difference_as_percent_of_the_mean_size": 18.4, "mean_absolute_difference_in_changes_between_members_as_percent_of_their_mean_size": 20.0}, "LC-ωPBE-D3(BJ) against ωB97M-V": {"on_each_member's_sign": {"agree": 3, "disagree": 0}, "on_each_pair's_order": {"agree": 3, "disagree": 0}, "mean_difference": -4.7, "mean_absolute_difference_as_percent_of_the_mean_size": 6.8, "mean_absolute_difference_in_changes_between_members_as_percent_of_their_mean_size": 8.6}, "ωB97M-V in C-PCM against ωB97M-V": {"on_each_member's_sign": {"agree": 3, "disagree": 0}, "on_each_pair's_order": {"agree": 3, "disagree": 0}, "mean_difference": -0.0667, "mean_absolute_difference_as_percent_of_the_mean_size": 1.4, "mean_absolute_difference_in_changes_between_members_as_percent_of_their_mean_size": 10.9}, "CCSD(T) against ωB97M-V": {"on_each_member's_sign": {"agree": 2, "disagree": 0}, "on_each_pair's_order": {"agree": 1, "disagree": 0}, "mean_difference": 5.35, "mean_absolute_difference_as_percent_of_the_mean_size": 9.5, "mean_absolute_difference_in_changes_between_members_as_percent_of_their_mean_size": 201.7}}}, {"quantity": "the path's highest free energy above the separate reactants at 25 °C, in kJ/mol", "methods_and_checks": ["Each cluster is a free molecule, whose name gives the bond that breaks after a dash, or as atoms 1 and 2 of its SMILES, and one step's rate isn't a film's etch rate. The functionals' values are def2-TZVPD single points by PySCF 2.15.1, in SMD water unless another continuum is named, on B3LYP-D4's structures, which a learned potential proposed, and with B3LYP-D4's vibrations. Any CCSD(T) is Psi4 1.11's DLPNO, with MP2's correction to the basis limit and ωB97M-V's solvation. The separate reactants are the cluster alone, and the etchant with its waters, each at 1 mol/L but for water, which is pure. Every method's barrier is along the path whose top is the lowest found by ωB97M-V, though it may start from a minimum beside that path, and every method's highest free energy is on that same path, which needn't be the lowest by the other methods. These calculations missed their check against measurements. ωB97M-V's barriers are 13 kJ/mol (17%) off on average for molecules in water, and order 49 of 53 clearly different pairs rightly, but its differences are about as far off as the measured ones are large. Against films' etch rates it's 27 kJ/mol (30%) off for Si, Ge and their compounds, and 44 (54%) too low for metals' oxides. It orders only 24 of 35 clear pairs of films rightly, and wrongly makes nitride faster than silica in dilute HF, and Ge slower than Si in H₂O₂.", "Water's own path also runs in such a bath, so a barrier above water's doesn't mean that this etchant slows the step."], "members": [{"member": "SiF₃–OSiH₃", "ωB97M-V": 36.6, "PBE0-D3(BJ)": 40.6, "r²SCAN-D4": 33.6, "LC-ωPBE-D3(BJ)": 41.7, "CCSD(T)": 44.3, "ωB97M-V in C-PCM": 37.0}, {"member": "SiF₃–NHSiH₃", "ωB97M-V": 30.9, "PBE0-D3(BJ)": 29.7, "r²SCAN-D4": 25.6, "LC-ωPBE-D3(BJ)": 35.4, "CCSD(T)": 35.2, "ωB97M-V in C-PCM": 23.2}, {"member": "SiF₃–N(SiH₃)₂", "ωB97M-V": 37.7, "PBE0-D3(BJ)": 40.7, "r²SCAN-D4": 34.8, "LC-ωPBE-D3(BJ)": 42.6, "ωB97M-V in C-PCM": 38.0}], "agreement": {"margin": 4.0, "all methods": {"on_each_member's_sign": {"agree": 3, "disagree": 0}, "on_each_pair's_order": {"agree": 2, "disagree": 0, "too_close_to_tell": 1}}, "PBE0-D3(BJ) against ωB97M-V": {"on_each_member's_sign": {"agree": 3, "disagree": 0}, "on_each_pair's_order": {"agree": 2, "disagree": 0, "too_close_to_tell": 1}, "mean_difference": 1.93, "mean_absolute_difference_as_percent_of_the_mean_size": 7.8, "mean_absolute_difference_in_changes_between_members_as_percent_of_their_mean_size": 76.5}, "r²SCAN-D4 against ωB97M-V": {"on_each_member's_sign": {"agree": 3, "disagree": 0}, "on_each_pair's_order": {"agree": 2, "disagree": 0, "too_close_to_tell": 1}, "mean_difference": -3.73, "mean_absolute_difference_as_percent_of_the_mean_size": 10.6, "mean_absolute_difference_in_changes_between_members_as_percent_of_their_mean_size": 35.3}, "LC-ωPBE-D3(BJ) against ωB97M-V": {"on_each_member's_sign": {"agree": 3, "disagree": 0}, "on_each_pair's_order": {"agree": 2, "disagree": 0, "too_close_to_tell": 1}, "mean_difference": 4.83, "mean_absolute_difference_as_percent_of_the_mean_size": 13.8, "mean_absolute_difference_in_changes_between_members_as_percent_of_their_mean_size": 8.8}, "ωB97M-V in C-PCM against ωB97M-V": {"on_each_member's_sign": {"agree": 3, "disagree": 0}, "on_each_pair's_order": {"agree": 2, "disagree": 0, "too_close_to_tell": 1}, "mean_difference": -2.33, "mean_absolute_difference_as_percent_of_the_mean_size": 8.0, "mean_absolute_difference_in_changes_between_members_as_percent_of_their_mean_size": 119.1}, "CCSD(T) against ωB97M-V": {"on_each_member's_sign": {"agree": 2, "disagree": 0}, "on_each_pair's_order": {"agree": 1, "disagree": 0}, "mean_difference": 6.0, "mean_absolute_difference_as_percent_of_the_mean_size": 17.8, "mean_absolute_difference_in_changes_between_members_as_percent_of_their_mean_size": 59.6}}}]}